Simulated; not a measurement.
{"property": "segregation of a dopant, solute or vacancy to a planar fault", "host": "Ta", "host_structure": "bcc", "fault": "coherent twin boundary on (1 1 2)", "guest": "interstitial O", "series": ["Interstitials at the coherent twin boundary on (1 1 2) in bcc Ta"], "definition": "A segregation energy is that of the cell with the guest at a site, less that with it at the reference, 7.4 Å from the fault's middle. A negative one means that the fault binds the guest. The crystal is mirrored across the boundary. As the clean fault relaxed, its two sides moved 0.5 Å sideways from the ideal structure's.", "method": "r²SCAN, with plane waves and PAW, in a fixed periodic cell of 156 sites, in which the faults lie 18 Å apart and the guest 9.3 Å from its images. The learned potential PET-MAD, which knows no charge, relaxed 18 starts, in the empty spheres near the fault and far from it. r²SCAN relaxed every atom from 5 starts, among them the potential's lowest forms, keeping each start's symmetry, with each grain's centre held sideways. The plane waves faded out smoothly about a cutoff of 540 eV, with Gaussian smearing of 0.2 eV, and energies are taken to zero width. It was relaxed on 4×4×1 k-points, and its energy is on 7×6×2 (generalised). The DFT code's search for lower electronic states ran on each final structure, on the coarser mesh, and included magnetic ones. PBEsol and RPBE repeated the main sites as single points on r²SCAN's structures, at 510 and 510 eV. The structures were scaled by 0.993 for PBEsol and 1.010 for RPBE, which brings the pure host to that functional's own volume. There is no spin–orbit coupling, and no vibration or temperature. Neighbours are listed out to 3.49 Å, or to 1.22 times the nearest one's distance if that is more.", "known_errors": "These segregation energies haven't been checked against measurements. Wider or longer cells, or denser k-meshes, moved the energies of ten substitutional solutes in nonmagnetic elemental metals by 0.005 eV (5%) on average, and at most by 0.02. Larger cells weren't tried in compounds. A search with three times the starts and no symmetry changed one of 13 cases drawn at random, none of them an interstitial, by over 0.01 eV. That was Ni in TiN, by 0.06, which can leave its site in several directions. A metal's expansion is an estimate, corrected by the finer mesh's stress and a guessed stiffness, and can differ by 0.05 Å from its relaxed structure's.", "doubts": ["This cell is narrow for an interstitial's strain in a bcc metal, and no wider one was tried.", "Some of these results are doubtful; see the notes after them."], "segregation_energy_on_the_lowest_site_found_in_the_fault's_own_layers_eV": {"r2SCAN": -0.257, "PBEsol": -0.297, "RPBE": -0.252}, "sites": [{"height_ang": -0.67, "segregation_energy_eV": {"r2SCAN": -0.257, "PBEsol": -0.297, "RPBE": -0.252}, "r2SCAN": {"neighbours_ang": "2 Ta at 2.071, 1 Ta at 2.169, 1 Ta at 2.222, 2 Ta at 2.294", "bader_charge_e": -1.43, "segregation_on_the_coarser_mesh_eV": -0.258}}, {"height_ang": -1.35, "r2SCAN": {"neighbours_ang": "1 Ta at 2.034, 1 Ta at 2.042, 1 Ta at 2.209, 1 Ta at 2.279, 1 Ta at 2.300, 1 Ta at 2.323", "bader_charge_e": -1.42}}, {"height_ang": -2.71, "r2SCAN": {"neighbours_ang": "1 Ta at 2.019, 1 Ta at 2.031, 1 Ta at 2.254, 1 Ta at 2.284, 2 Ta at 2.290", "bader_charge_e": -1.42, "segregation_on_the_coarser_mesh_eV": 0.182}}, {"height_ang": -4.75, "segregation_energy_eV": {"r2SCAN": 0.072}, "r2SCAN": {"neighbours_ang": "2 Ta at 2.027, 1 Ta at 2.262, 1 Ta at 2.271, 2 Ta at 2.286", "bader_charge_e": -1.43, "segregation_on_the_coarser_mesh_eV": 0.068}}, {"height_ang": -7.44, "role": "the reference", "stands_at_eV": 0.0, "r2SCAN": {"neighbours_ang": "2 Ta at 2.029, 2 Ta at 2.265, 2 Ta at 2.282", "bader_charge_e": -1.43}}], "relaxation_volume_at_the_reference_from_the_cell's_pressure_r2SCAN_ang3": 6.5, "clean_fault_r2SCAN": {"energy_mJ_per_m2": 255, "expansion_along_the_normal_ang": 0.04, "volume_for_each_site_ang3": 18.09}, "perfect_crystal_r2SCAN": {"space_group": "Im-3m (229)", "unstrained_cell_to_which_the_indices_refer": {"a_ang": 3.305, "b_ang": 3.305, "c_ang": 3.305, "alpha": 90.0, "beta": 90.0, "gamma": 90.0}, "bulk_modulus_at_fixed_shape_and_sites_GPa": 200}, "structures_r2SCAN": {"about": "The atoms are those nearest the guest, in Å from it, with z along the fault's normal.", "cell_ang": [[0.0, -9.348, 0.0], [8.587, 4.674, 0.0], [0.0, 0.0, 35.15]], "at_a_height_of_-0.67_ang": ["O 0.000 0.000 0.000", "Ta -1.389 0.000 1.537", "Ta 1.250 0.000 -1.652", "Ta 1.663 0.000 1.393", "Ta -1.740 0.000 -1.381", "Ta 0.154 -2.288 -0.021", "Ta 0.154 2.288 -0.021", "Ta -2.701 2.320 0.012", "Ta -2.701 -2.320 0.012", "Ta -0.427 -2.354 2.777", "Ta -0.427 2.354 2.777", "Ta -0.846 2.334 -2.748", "Ta -0.846 -2.334 -2.748", "Ta 3.039 -2.339 -0.012", "Ta 3.039 2.339 -0.012", "Ta 0.552 0.000 4.061", "Ta 0.110 0.000 -4.155", "Ta 2.034 -2.378 -2.754", "Ta 2.034 2.378 -2.754", "Ta 3.996 0.000 -1.404", "Ta 2.438 -2.334 2.747", "Ta 2.438 2.334 2.747", "Ta -4.204 0.000 1.374", "Ta -2.351 0.000 4.151", "Ta -3.286 2.319 2.774", "Ta -3.286 -2.319 2.774", "Ta -2.745 0.000 -4.085", "Ta 1.041 4.674 -1.406", "Ta -1.255 -4.674 1.339", "Ta 2.983 0.000 -4.092"], "at_the_reference": ["O 0.000 0.000 0.000", "Ta 1.179 0.000 -1.649", "Ta -1.190 0.000 1.644", "Ta 1.839 0.000 1.320", "Ta -1.845 0.000 -1.318", "Ta 0.000 2.282 0.004", "Ta 0.000 -2.282 0.004", "Ta -0.919 2.334 -2.718", "Ta -0.919 -2.334 -2.718", "Ta 0.905 -2.336 2.725", "Ta -2.870 2.337 0.017", "Ta 0.905 2.336 2.725", "Ta -2.870 -2.337 0.017", "Ta 2.870 -2.339 -0.014", "Ta 2.870 2.339 -0.014", "Ta 0.028 0.000 -4.139", "Ta 1.968 -2.385 -2.752", "Ta 1.968 2.385 -2.752", "Ta -0.055 0.000 4.142", "Ta -1.981 2.381 2.755", "Ta -1.981 -2.381 2.755", "Ta 3.918 0.000 -1.376", "Ta -3.925 0.000 1.379", "Ta 2.794 0.000 4.060", "Ta -2.819 0.000 -4.052", "Ta 0.968 4.674 -1.349", "Ta -0.977 -4.674 1.355", "Ta 2.915 0.000 -4.093", "Ta -2.940 0.000 4.099", "Ta 3.751 -2.314 2.714"]}, "notes_on_the_results": {"doubts": ["Octahedral voids that are alike in the perfect crystal probably differ in this cell by their direction. For N and O in Mo, two such voids far from the twin differ by 0.04 eV in r²SCAN, which is 3% of the main value but can exceed a lesser site's whole energy."]}, "run_times": ["r²SCAN relaxation of the perfect crystal, in the DFT code (1 atoms): 18 s on 8 vCPUs (AMD EPYC).", "a search of a boundary's structures on the learned potential PET-MAD (26 atoms): 58 s on 16 vCPUs (AMD EPYC).", "r²SCAN relaxation of a fault, with single points of it and of the perfect crystal, in the DFT code, in which at least one calculation stopped for want of memory (26 atoms): 2,275 s on 16 vCPUs (AMD EPYC).", "a search of a guest's sites and forms on the learned potential PET-MAD (156 atoms): 57 s on 16 vCPUs (AMD EPYC).", "r²SCAN runs of the wide cell without a guest, in the DFT code, 2 runs (156 atoms): 1,258 to 1,662 s each on 16 vCPUs (AMD EPYC, Intel Xeon).", "r²SCAN relaxation and single point of a guest at one site, in the DFT code, 5 runs (157 atoms): 201 to 282 s each on one H100.", "PBEsol search for the perfect crystal's volume, in the DFT code (1 atoms): 7 s on 8 vCPUs (AMD EPYC).", "PBEsol single points on r²SCAN's structures, in the DFT code, 2 runs (157 atoms): 72 s each on one H100.", "RPBE search for the perfect crystal's volume, in the DFT code (1 atoms): 6 s on 8 vCPUs (AMD EPYC).", "RPBE single points on r²SCAN's structures, in the DFT code, 2 runs (157 atoms): 75 to 76 s each on one H100."]}